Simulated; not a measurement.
{"material": "amorphous Si₈₄Al₁₀Sc₆ oxynitride with 9% N", "family": "silicate, aluminate and oxynitride glasses", "design": {"Al": 10, "Mg": 0, "Sr": 0, "La": 0, "Y": 0, "Sc": 6, "Ta": 0, "Ti": 0, "nitrogen": 9}, "nominal_atomic_percent": {"Si": 29.61, "Al": 3.52, "Sc": 2.12, "O": 58.93, "N": 5.83}, "method": "One small cell of this glass, which a learned potential quenched from the melt. r²SCAN in the DFT code relaxed the atoms without spin, in a cell whose volume the potential had set, and HSE06 was run on the result. A gap lies between a cell's highest filled and lowest empty levels at Γ, so tail and defect states count. The formation energy is from the elements' crystals and O₂ and N₂ molecules, with no correction. The quench is many orders of magnitude faster than any real melt's, and the glass has no hydrogen or pores, so a deposited film may be denser or lighter. This composition may crystallise, unmix or lose nitrogen when it is really melted.", "check_against_measurements": "None of these values has been checked against measurements.", "atoms_in_the_cell": {"Al": 3, "N": 5, "O": 48, "Sc": 2, "Si": 24}, "shows_crystalline_order": false, "formation_energy_ev_per_atom": -2.761, "r2scan_gap_ev": 4.056, "hse06_gap_ev": 5.28, "relaxation": {"converged": true, "steps": 7, "energy_change_ev": -0.131, "largest_force_left_ev_per_angstrom": 0.038}, "structure_from_the_learned_potential": {"cubic_cell_side_angstrom": 10.478, "positions_angstrom": {"Al": [[6.101, 9.717, 5.781], [9.276, 6.465, 5.221], [3.952, 8.325, 9.717]], "N": [[2.327, 3.605, 2.517], [5.645, 7.835, 2.855], [4.458, 9.224, 5.219], [0.279, 2.603, 4.232], [9.695, 1.802, 1.546]], "O": [[4.621, 7.008, 0.274], [2.717, 2.894, 5.396], [6.538, 7.63, 8.315], [1.96, 5.161, 4.292], [4.075, 1.8, 1.392], [9.828, 8.105, 4.576], [9.466, 10.404, 7.515], [8.039, 3.806, 2.545], [8.19, 3.481, 10.471], [9.685, 3.015, 6.833], [1.611, 2.782, 7.872], [5.666, 2.429, 3.434], [2.347, 4.973, 6.891], [1.884, 9.399, 6.283], [10.229, 8.23, 8.435], [8.011, 6.442, 3.493], [3.021, 7.139, 5.618], [10.321, 4.466, 9.162], [3.057, 8.652, 2.884], [6.631, 10.04, 7.458], [0.449, 6.618, 6.115], [8.153, 2.478, 4.907], [9.192, 5.607, 1.045], [9.954, 0.065, 3.706], [8.023, 9.489, 9.56], [1.858, 6.479, 1.923], [6.592, 5.749, 1.469], [0.529, 8.644, 2.179], [1.617, 1.954, 0.247], [5.163, 10.411, 2.848], [6.846, 1.632, 1.381], [5.323, 9.459, 9.77], [6.081, 5.19, 7.664], [4.231, 3.245, 7.612], [4.215, 5.596, 2.527], [3.67, 8.349, 7.927], [2.512, 8.574, 0.277], [7.194, 8.717, 4.865], [1.674, 1.098, 2.613], [5.894, 3.601, 5.652], [10.427, 10.273, 10.179], [9.946, 1.987, 9.193], [6.451, 0.955, 5.508], [8.145, 6.539, 6.533], [6.843, 2.619, 7.896], [9.542, 4.821, 4.811], [8.136, 5.789, 9.103], [8.354, 8.77, 2.515]], "Sc": [[0.108, 8.766, 6.549], [7.93, 1.234, 7.105]], "Si": [[6.583, 9.149, 8.848], [1.792, 3.38, 4.15], [9.823, 8.999, 3.198], [0.088, 1.355, 0.089], [8.986, 4.853, 10.059], [6.5, 2.402, 4.792], [9.523, 3.301, 5.185], [2.784, 3.419, 6.961], [1.898, 6.04, 5.794], [2.656, 5.291, 2.624], [9.555, 9.567, 8.985], [0.094, 1.387, 3.011], [2.016, 8.138, 1.73], [7.272, 6.285, 7.843], [2.499, 2.121, 1.613], [7.238, 7.996, 3.438], [3.301, 8.606, 6.36], [0.078, 3.134, 8.243], [7.996, 5.398, 2.167], [4.517, 9.031, 3.494], [5.23, 6.615, 1.69], [5.437, 1.386, 2.202], [5.784, 3.659, 7.291], [8.155, 2.628, 1.382]]}}, "structure_relaxed_by_dft": {"cubic_cell_side_angstrom": 10.478, "positions_angstrom": {"Al": [[6.067, 9.708, 5.783], [9.273, 6.473, 5.221], [3.926, 8.314, 9.705]], "N": [[2.341, 3.597, 2.516], [5.649, 7.84, 2.834], [4.43, 9.237, 5.201], [0.268, 2.619, 4.229], [9.723, 1.81, 1.544]], "O": [[4.559, 7.003, 0.3], [2.705, 2.895, 5.399], [6.545, 7.631, 8.348], [1.937, 5.141, 4.281], [4.098, 1.808, 1.404], [9.818, 8.11, 4.573], [9.433, 10.396, 7.531], [8.026, 3.794, 2.54], [8.214, 3.476, 10.462], [9.744, 3.092, 6.857], [1.654, 2.81, 7.905], [5.709, 2.411, 3.427], [2.362, 4.988, 6.869], [1.86, 9.351, 6.311], [10.201, 8.221, 8.472], [7.993, 6.439, 3.49], [3.03, 7.131, 5.568], [10.357, 4.493, 9.2], [3.077, 8.633, 2.824], [6.591, 10.018, 7.463], [0.449, 6.615, 6.107], [8.161, 2.458, 5.001], [9.168, 5.607, 1.055], [9.962, 0.059, 3.69], [7.996, 9.526, 9.57], [1.85, 6.463, 1.895], [6.57, 5.735, 1.456], [0.538, 8.65, 2.168], [1.656, 1.918, 0.257], [5.166, 10.407, 2.827], [6.873, 1.613, 1.37], [5.298, 9.446, 9.79], [6.084, 5.208, 7.647], [4.251, 3.255, 7.6], [4.214, 5.595, 2.561], [3.699, 8.321, 7.898], [2.461, 8.581, 0.225], [7.176, 8.74, 4.846], [1.695, 1.117, 2.646], [5.893, 3.617, 5.633], [10.415, 10.271, 10.191], [10.0, 2.005, 9.195], [6.428, 0.949, 5.519], [8.152, 6.569, 6.533], [6.856, 2.63, 7.873], [9.517, 4.823, 4.807], [8.146, 5.774, 9.096], [8.358, 8.768, 2.503]], "Sc": [[0.088, 8.745, 6.597], [7.868, 1.181, 7.113]], "Si": [[6.562, 9.152, 8.877], [1.797, 3.382, 4.145], [9.821, 8.982, 3.191], [0.115, 1.351, 0.08], [9.0, 4.865, 10.063], [6.501, 2.393, 4.807], [9.531, 3.317, 5.223], [2.8, 3.442, 6.957], [1.902, 6.055, 5.774], [2.656, 5.295, 2.626], [9.528, 9.564, 9.001], [0.106, 1.388, 3.02], [2.011, 8.126, 1.685], [7.277, 6.299, 7.845], [2.525, 2.111, 1.622], [7.232, 8.002, 3.423], [3.292, 8.584, 6.345], [0.122, 3.177, 8.269], [7.97, 5.396, 2.168], [4.509, 9.023, 3.479], [5.211, 6.61, 1.69], [5.466, 1.376, 2.195], [5.8, 3.68, 7.268], [8.172, 2.626, 1.369]]}}, "run_times": ["a learned potential's quench at 7 K/ps in LAMMPS, 4 melts to a run, 4 runs (400 atoms): 5,335 to 5,627 s each on 4 vCPUs (AMD EPYC).", "a learned potential's quench of 6 small cells in LAMMPS (82 atoms): 300 s on 4 vCPUs (AMD EPYC).", "r²SCAN relaxation, 6 runs (80 to 82 atoms): 27 to 98 s each on 16 vCPUs (AMD EPYC, Intel Xeon).", "r²SCAN single point, 6 runs (80 to 82 atoms): 5 to 24 s each on 16 vCPUs (AMD EPYC, Intel Xeon).", "HSE06 single point, 6 runs (80 to 82 atoms): 15 to 25 s each on 16 vCPUs (AMD EPYC, Intel Xeon)."]}